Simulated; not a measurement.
{"material": "Pm-3m LaAlO₃(100) on Fm-3m BaO(100)", "family": "junctions of semiconductors and insulators", "design": {"substrate": "BaO", "film": "LaAlO3 Pm-3m", "fit": 1}, "method": "One abrupt interface between two stoichiometric slabs in vacuum, at 0 K, with the film strained to the substrate. Indices are on the axes of each space group's standard setting. Each crystal was relaxed beforehand in r²SCAN+rVV10 in VASP. The learned potential PET-MAD ranked its faces and endings, and with D3 chose the arrangement, and but for magnetic metals and some other magnets set the film's thinning and inner displacements and each slab's far face, which DFT holds as they are. r²SCAN+rVV10 in our DFT code (PAW, 480 eV, dipole correction) relaxed up to 6 Å on each side of the interface, and the same atoms of each slab alone, for up to three pairs of endings. The values are those of the pair with the highest work of separation less the cost of its two cuts, which is the potential's less what the bare slabs gain in DFT. Band edges are those of the unstrained bulk crystals in HSE06, plus any spin–orbit shift from r²SCAN in VASP, lined up by the atoms' potentials in each slab's middle, and followed to the interface along any field there.", "check_against_measurements": {"summary": "The valence offsets were compared with published measurements on 103 pairs, whatever face was measured, and the conduction offsets on 40, many of them derived from measured gaps. They were 0.91 and 0.93 eV off (root mean square). Half of the valence offsets were within 0.38 eV, but 19 missed by over 1 eV, and the worst by 3.9 eV. Sorted afterwards, those with a face that is said to be made neutral by a partly filled plane, or with a warning of a field, did no better than predicting no change, and those with a gap of over 6 eV were about 1.2 eV off. The work and the dipole are unchecked. About a fifth of the library was added after this comparison: most of its magnets, ordered alloys and semimetals, every crystal of over 24 atoms, and those with Pr, Nd or a noble gas.", "properties": {"valence offset": {"bar": "missed, with a mean error in a change of 0.92 eV, against a bar of 0.35 and 1.76 for predicting no change", "least_change_taken_as_resolved": "0.95 eV"}, "conduction offset": {"bar": "missed, with a mean error in a change of 0.70 eV, against a bar of 0.35 and 1.42 for predicting no change", "least_change_taken_as_resolved": "0.95 eV"}}}, "known_limit": "Our DFT code often warns that a k-mesh, which is shifted off Γ, lacks the crystal's symmetry. For 107 bulk crystals with that warning, the HSE06 gaps were within 0.1 eV of VASP's. Its effect on the slabs is untested.", "warnings": ["Nothing tests how far the two crystals would react in time, or whether this interface could be grown. Other faces, endings or oxygen contents can give very different values."], "caution": "Some of these results are doubtful; see the notes after them.", "substrate": {"formula": "BaO", "space_group": "Fm-3m", "lattice_lengths_A": [5.516, 5.516, 5.516], "face": "(100)", "cells_in_the_ending": 1, "outer_planes_before_relaxing": "BaO, BaO at 2.8 Å", "on_the_relaxed_bare_face": "each element's outermost atom lies at a depth of 0.0 Å for Ba and 0.1 Å for O", "hse06_gap_eV": 3.23, "r2scan_rvv10_gap_without_spin_orbit_coupling_eV": 2.27, "spin_orbit_coupling_included": true, "bare_ionisation_energy_eV": 4.07, "bare_electron_affinity_eV": 0.84}, "film": {"formula": "LaAlO3", "space_group": "Pm-3m", "lattice_lengths_A": [3.775, 3.775, 3.775], "face": "(100)", "cells_in_the_ending": 4, "outer_planes_before_relaxing": "Al₄O₇, La₄O₄ at 1.9 Å", "on_the_relaxed_bare_face": "each element's outermost atom lies at a depth of 0.0 Å for O, 0.1 Å for Al and 1.7 Å for La", "note": "The lattice lengths are the unstrained crystal's, and the bare levels the strained film's.", "hse06_gap_eV": 4.87, "r2scan_rvv10_gap_without_spin_orbit_coupling_eV": 4.0, "spin_orbit_coupling_included": true, "bare_ionisation_energy_eV": 7.03, "bare_electron_affinity_eV": 2.16}, "fit": "4 cells of LaAlO₃(100) on 4 of BaO(100), with [001] along [011], in 60.9 Å² and 156 atoms; the film is strained by +3.3% and +3.3% in the plane and −2.0% along its normal", "values": {"valence_offset_eV": -0.56, "conduction_offset_eV": 1.08, "work_of_separation_J_per_m2": 2.9, "shortest_distance_across_A": 1.84, "interface_dipole_eV": 2.41, "alignment": "straddling (type I), with the lower conduction edge in BaO and the higher valence edge in BaO"}, "standard_errors": {}, "definitions": {"valence_offset_eV": "The film's valence edge less the substrate's.", "conduction_offset_eV": "The film's conduction edge less the substrate's.", "work_of_separation_J_per_m2": "The energy to part the interface into two relaxed slabs, with the film still strained.", "shortest_distance_across_A": "The shortest distance between an atom of the substrate and one of the film.", "interface_dipole_eV": "How far joining raises the film's levels against the substrate's, from where a common vacuum level puts them."}, "search": ["the learned potential PET-MAD, with D3's dispersion, relaxed 30 placings of 3 pairs of endings, and has a work of separation of 2.94 J/m² for this one", "BaO ends, before relaxing and in one cell of its face, in BaO, BaO at 2.8 Å", "LaAlO₃(100) is made neutral by a partly filled outer plane, and ends, before relaxing and in 4 cells of its face, in Al₄O₇, La₄O₄ at 1.9 Å"], "other_endings": ["in the same DFT with LaAlO₃ ending in O, La₄O₄ at 1.9 Å, which ranks 1.23 J/m² behind: valence offset −0.54 eV, conduction offset +1.10 eV, dipole +1.48 eV and work of separation 1.65 J/m², with a bare ionisation energy of 6.09 eV for LaAlO₃ and La–O nearest across (its joined cell's furthest atom, of O, moved 0.73 Å)"], "bonding": "shortest distance across 1.84 Å (Al–O, the film's atom first); contacts within 1.17 times their covalent radii and 0.7 Å of both atoms' shortest: Al–O 6.6 per nm² at 1.84–1.91 Å, O–Ba 23.0 per nm² at 2.73–2.90 Å", "structure": {"cell_A": [[7.801, 0.0, 0.0], [0.0, 7.801, 0.0], [0.0, 0.0, 50.4]], "symbols": "Ba O Ba O Ba O Ba O Ba O Ba O Ba O Ba O Ba O Ba O Ba O Ba O Ba O Ba O Ba O Ba O Ba O Ba O Ba O Ba O Ba O Ba O Ba O Ba O Ba O Ba O Ba O Ba O O La O La O La O La O Al O O Al O O Al O O Al O O La O La O La O La O Al O O Al O O Al O O Al O O La O La O La O La O Al O O Al O O Al O O Al O O La O La O La O La O Al O O Al O O Al O O Al O O La O La O La O La O Al O O Al O Al O O Al O O", "substrate_atoms": 56, "positions_from_the_learned_potential_A": [[7.8, 3.9, 7.02], [1.95, 1.94, 7.16], [1.95, 1.95, 9.75], [7.79, 3.9, 9.7], [-0.0, 3.9, 12.53], [1.95, 1.95, 12.53], [1.95, 1.95, 15.29], [-0.0, 3.9, 15.29], [-0.0, 3.9, 18.05], [1.95, 1.95, 18.05], [1.95, 1.95, 20.79], [0.0, 3.92, 20.81], [0.01, 0.04, 23.55], [1.95, 1.95, 23.49], [7.8, 7.8, 7.02], [1.95, 5.84, 7.16], [1.95, 5.85, 9.75], [7.79, 0.0, 9.7], [0.0, -0.0, 12.53], [1.95, 5.85, 12.53], [1.95, 5.85, 15.29], [0.0, -0.0, 15.29], [0.0, -0.0, 18.05], [1.95, 5.85, 18.05], [1.96, 5.85, 20.81], [0.01, 7.79, 20.81], [0.0, 3.86, 23.55], [2.06, 5.85, 23.62], [3.9, 3.9, 7.02], [5.85, 1.94, 7.16], [5.85, 1.95, 9.75], [3.89, 3.9, 9.7], [3.9, 3.9, 12.53], [5.85, 1.95, 12.53], [5.85, 1.95, 15.29], [3.9, 3.9, 15.29], [3.9, 3.9, 18.05], [5.85, 1.95, 18.05], [5.85, 1.95, 20.79], [3.91, 3.9, 20.79], [3.91, 0.04, 23.53], [5.87, 1.95, 23.49], [3.9, 7.8, 7.02], [5.85, 5.84, 7.16], [5.85, 5.85, 9.75], [3.89, 0.0, 9.7], [3.9, -0.0, 12.53], [5.85, 5.85, 12.53], [5.85, 5.85, 15.29], [3.9, -0.0, 15.29], [3.9, -0.0, 18.05], [5.85, 5.85, 18.05], [5.85, 5.85, 20.81], [3.9, 0.0, 20.79], [3.91, 3.86, 23.53], [5.75, 5.85, 23.62], [3.91, 5.84, 43.38], [0.01, 3.96, 41.86], [6.3, 5.87, 42.0], [3.9, 4.07, 42.14], [1.51, 5.84, 42.0], [0.01, 7.75, 41.86], [5.86, 1.93, 42.14], [3.93, 7.6, 42.14], [1.94, 1.99, 42.14], [5.91, 5.85, 40.17], [5.88, 3.91, 40.22], [0.01, 5.85, 39.86], [1.91, 5.85, 40.17], [1.94, 3.91, 40.19], [3.91, 5.85, 40.43], [5.8, 1.95, 40.27], [5.88, 7.79, 40.2], [0.0, 1.95, 40.21], [2.01, 1.95, 40.26], [1.94, 7.79, 40.22], [3.91, 1.95, 40.11], [0.0, 3.83, 38.33], [5.68, 5.84, 38.35], [3.91, 3.91, 38.36], [2.13, 5.86, 38.35], [0.01, 0.08, 38.33], [5.91, 1.95, 38.36], [3.91, 0.0, 38.36], [1.91, 1.94, 38.36], [5.86, 5.85, 36.51], [5.86, 3.9, 36.51], [0.01, 5.85, 36.5], [1.96, 5.85, 36.51], [1.96, 3.9, 36.51], [3.91, 5.85, 36.5], [5.86, 1.95, 36.51], [5.86, 0.0, 36.51], [0.01, 1.95, 36.5], [1.96, 1.95, 36.51], [1.96, 0.0, 36.51], [3.91, 1.95, 36.5], [0.01, 3.9, 34.66], [5.86, 5.85, 34.65], [3.91, 3.9, 34.66], [1.96, 5.85, 34.65], [0.01, 0.0, 34.66], [5.86, 1.95, 34.65], [3.91, 0.0, 34.66], [1.96, 1.95, 34.65], [5.86, 5.85, 32.8], [5.86, 3.9, 32.8], [0.01, 5.85, 32.8], [1.96, 5.85, 32.8], [1.96, 3.9, 32.8], [3.91, 5.85, 32.8], [5.86, 1.95, 32.8], [5.86, 0.0, 32.8], [0.01, 1.95, 32.8], [1.96, 1.95, 32.8], [1.96, 0.0, 32.8], [3.91, 1.95, 32.8], [0.01, 3.9, 30.95], [5.86, 5.85, 30.95], [3.91, 3.9, 30.95], [1.96, 5.85, 30.95], [0.01, 0.0, 30.95], [5.86, 1.95, 30.95], [3.91, 0.0, 30.95], [1.96, 1.95, 30.95], [5.82, 5.85, 29.09], [5.88, 3.9, 29.12], [0.01, 5.86, 28.96], [2.0, 5.85, 29.09], [1.94, 3.9, 29.12], [3.91, 5.83, 29.26], [5.86, 1.95, 29.13], [5.86, 7.8, 29.12], [0.01, 1.94, 29.16], [1.95, 1.95, 29.13], [1.96, 7.8, 29.12], [3.91, 1.96, 29.1], [0.01, 3.78, 27.28], [5.51, 5.85, 27.2], [3.91, 3.83, 27.3], [2.3, 5.85, 27.21], [0.01, 0.12, 27.27], [5.91, 1.95, 27.29], [3.91, 0.08, 27.29], [1.9, 1.95, 27.29], [6.03, 5.85, 25.44], [5.81, 3.93, 25.52], [0.01, 5.85, 25.65], [1.78, 5.85, 25.44], [2.01, 3.93, 25.53], [5.84, 1.95, 25.39], [5.82, 7.77, 25.52], [0.01, 1.95, 25.49], [1.98, 1.95, 25.39], [2.0, 7.77, 25.52], [3.91, 1.95, 25.54]], "relaxed_positions_A": [[7.8, 3.9, 7.02], [1.95, 1.94, 7.16], [1.95, 1.95, 9.75], [7.79, 3.9, 9.7], [0.0, 3.9, 12.53], [1.95, 1.95, 12.53], [1.95, 1.95, 15.29], [0.0, 3.9, 15.29], [0.0, 3.9, 18.05], [1.95, 1.95, 18.05], [1.95, 1.95, 20.79], [0.0, 3.92, 20.78], [0.0, 0.04, 23.56], [1.94, 1.95, 23.5], [7.8, 7.8, 7.02], [1.95, 5.84, 7.16], [1.95, 5.85, 9.75], [7.79, 0.0, 9.7], [0.0, 0.0, 12.53], [1.95, 5.85, 12.53], [1.95, 5.85, 15.29], [0.0, 0.0, 15.29], [0.0, 0.0, 18.05], [1.95, 5.85, 18.05], [1.96, 5.85, 20.82], [0.0, 7.78, 20.78], [0.0, 3.86, 23.56], [2.06, 5.85, 23.63], [3.9, 3.9, 7.02], [5.85, 1.94, 7.16], [5.85, 1.95, 9.75], [3.89, 3.9, 9.7], [3.9, 3.9, 12.53], [5.85, 1.95, 12.53], [5.85, 1.95, 15.29], [3.9, 3.9, 15.29], [3.9, 3.9, 18.05], [5.85, 1.95, 18.05], [5.86, 1.95, 20.79], [3.9, 3.9, 20.76], [3.9, 0.05, 23.53], [5.87, 1.95, 23.5], [3.9, 7.8, 7.02], [5.85, 5.84, 7.16], [5.85, 5.85, 9.75], [3.89, 0.0, 9.7], [3.9, 0.0, 12.53], [5.85, 5.85, 12.53], [5.85, 5.85, 15.29], [3.9, 0.0, 15.29], [3.9, 0.0, 18.05], [5.85, 5.85, 18.05], [5.85, 5.85, 20.82], [3.9, 0.0, 20.76], [3.9, 3.85, 23.53], [5.75, 5.85, 23.63], [3.91, 5.84, 43.4], [0.01, 3.96, 41.89], [6.3, 5.87, 42.03], [3.9, 4.07, 42.17], [1.51, 5.84, 42.03], [0.01, 7.75, 41.89], [5.86, 1.93, 42.17], [3.93, 7.6, 42.17], [1.93, 1.99, 42.17], [5.91, 5.85, 40.2], [5.87, 3.91, 40.25], [0.0, 5.85, 39.89], [1.91, 5.85, 40.2], [1.94, 3.91, 40.22], [3.91, 5.85, 40.46], [5.8, 1.95, 40.29], [5.87, 7.79, 40.22], [0.0, 1.95, 40.24], [2.01, 1.95, 40.29], [1.94, 7.79, 40.25], [3.9, 1.95, 40.14], [0.0, 3.83, 38.35], [5.68, 5.84, 38.38], [3.9, 3.91, 38.39], [2.13, 5.86, 38.38], [0.01, 0.08, 38.35], [5.9, 1.95, 38.39], [3.9, 0.0, 38.39], [1.91, 1.94, 38.39], [5.86, 5.85, 36.53], [5.86, 3.9, 36.53], [0.0, 5.85, 36.53], [1.96, 5.85, 36.53], [1.96, 3.9, 36.53], [3.91, 5.85, 36.53], [5.86, 1.95, 36.53], [5.86, -0.0, 36.53], [0.0, 1.95, 36.53], [1.96, 1.95, 36.53], [1.96, -0.0, 36.53], [3.91, 1.95, 36.53], [0.01, 3.9, 34.68], [5.86, 5.85, 34.68], [3.91, 3.9, 34.68], [1.95, 5.85, 34.68], [0.01, -0.0, 34.68], [5.86, 1.95, 34.68], [3.91, -0.0, 34.68], [1.95, 1.95, 34.68], [5.86, 5.85, 32.83], [5.86, 3.9, 32.83], [0.0, 5.85, 32.83], [1.96, 5.85, 32.83], [1.96, 3.9, 32.83], [3.91, 5.85, 32.83], [5.86, 1.95, 32.83], [5.86, -0.0, 32.83], [0.0, 1.95, 32.83], [1.96, 1.95, 32.83], [1.96, -0.0, 32.83], [3.91, 1.95, 32.83], [0.01, 3.9, 30.98], [5.86, 5.85, 30.98], [3.91, 3.9, 30.98], [1.95, 5.85, 30.98], [0.01, -0.0, 30.98], [5.86, 1.95, 30.98], [3.91, -0.0, 30.98], [1.95, 1.95, 30.98], [5.81, 5.85, 29.11], [5.88, 3.91, 29.13], [0.01, 5.86, 28.97], [2.0, 5.85, 29.11], [1.94, 3.91, 29.13], [3.91, 5.84, 29.27], [5.87, 1.95, 29.15], [5.86, 7.8, 29.13], [0.0, 1.94, 29.18], [1.95, 1.95, 29.15], [1.95, 7.8, 29.13], [3.91, 1.96, 29.12], [0.0, 3.8, 27.29], [5.51, 5.85, 27.22], [3.91, 3.83, 27.31], [2.3, 5.85, 27.22], [0.01, 0.1, 27.29], [5.91, 1.95, 27.3], [3.91, 0.07, 27.31], [1.9, 1.95, 27.3], [6.03, 5.85, 25.45], [5.8, 3.94, 25.53], [0.0, 5.85, 25.66], [1.78, 5.85, 25.44], [2.01, 3.94, 25.53], [5.84, 1.95, 25.4], [5.8, 7.76, 25.53], [0.0, 1.95, 25.5], [1.97, 1.95, 25.4], [2.01, 7.76, 25.53], [3.91, 1.95, 25.55]], "largest_force_eV_per_A": 0.012}, "notes_on_the_results": {"warnings": ["In the slab of LaAlO₃, the elements' potentials have shifted from the bulk's by amounts that differ by 0.25 eV, and their mean places its edges.", "LaAlO₃'s bare levels, and so the dipole, are those of its partly filled plane, and may be far from a real surface's. So may the line-up, where the crystals hardly bond."]}, "run_times": ["structure search with the learned potential PET-MAD and D3 (156 atoms): 639 s on 16 vCPUs (AMD EPYC).", "r²SCAN+rVV10 potentials and edges of a bulk crystal in our DFT code, 2 runs (2 to 5 atoms): 4 s each on 16 vCPUs (AMD EPYC).", "HSE06 band edges of a bulk crystal in our DFT code, 2 runs (2 to 5 atoms): 5 s each on 16 vCPUs (AMD EPYC).", "r²SCAN+rVV10 relaxation of a slab in our DFT code, 5 runs (56 to 156 atoms): 21 to 631 s each on 16 vCPUs (AMD EPYC, Intel Xeon).", "r²SCAN+rVV10 single point of a slab in our DFT code, 5 runs (56 to 156 atoms): 20 to 354 s each on 16 vCPUs (AMD EPYC, Intel Xeon)."]}